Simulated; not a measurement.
{"material": "P4mm PbTiO₃(100) on P6₃/mmc MoSe₂(0001)", "family": "junctions of semiconductors and insulators", "design": {"substrate": "MoSe2", "film": "PbTiO3", "fit": 1}, "method": "One abrupt interface between two stoichiometric slabs in vacuum, at 0 K, with the film strained to the substrate. Indices are on the axes of each space group's standard setting. Each crystal was relaxed beforehand in r²SCAN+rVV10 in VASP. The learned potential PET-MAD ranked its faces and endings, and with D3 chose the arrangement, and but for magnetic metals and some other magnets set the film's thinning and inner displacements and each slab's far face, which DFT holds as they are. r²SCAN+rVV10 in our DFT code (PAW, 480 eV, dipole correction) relaxed up to 6 Å on each side of the interface, and the same atoms of each slab alone, for up to three pairs of endings. The values are those of the pair with the highest work of separation less the cost of its two cuts, which is the potential's less what the bare slabs gain in DFT. Band edges are those of the unstrained bulk crystals in HSE06, plus any spin–orbit shift from r²SCAN in VASP, lined up by the atoms' potentials in each slab's middle, and followed to the interface along any field there.", "check_against_measurements": {"summary": "The valence offsets were compared with published measurements on 103 pairs, whatever face was measured, and the conduction offsets on 40, many of them derived from measured gaps. They were 0.91 and 0.93 eV off (root mean square). Half of the valence offsets were within 0.38 eV, but 19 missed by over 1 eV, and the worst by 3.9 eV. Sorted afterwards, those with a face that is said to be made neutral by a partly filled plane, or with a warning of a field, did no better than predicting no change, and those with a gap of over 6 eV were about 1.2 eV off. The work and the dipole are unchecked. About a fifth of the library was added after this comparison: most of its magnets, ordered alloys and semimetals, every crystal of over 24 atoms, and those with Pr, Nd or a noble gas.", "properties": {"valence offset": {"bar": "missed, with a mean error in a change of 0.92 eV, against a bar of 0.35 and 1.76 for predicting no change", "least_change_taken_as_resolved": "0.95 eV"}, "conduction offset": {"bar": "missed, with a mean error in a change of 0.70 eV, against a bar of 0.35 and 1.42 for predicting no change", "least_change_taken_as_resolved": "0.95 eV"}}}, "warnings": ["Nothing tests how far the two crystals would react in time, or whether this interface could be grown. Other faces, endings or oxygen contents can give very different values."], "caution": "Some of these results are doubtful; see the notes after them.", "substrate": {"formula": "MoSe2", "space_group": "P6_3/mmc", "lattice_lengths_A": [3.31, 3.31, 13.126], "face": "(0001)", "cells_in_the_ending": 1, "outer_planes_before_relaxing": "Se, Mo at 1.7 Å", "on_the_relaxed_bare_face": "each element's outermost atom lies at a depth of 0.0 Å for Se and 1.7 Å for Mo", "hse06_gap_eV": 1.4, "r2scan_rvv10_gap_without_spin_orbit_coupling_eV": 1.0, "spin_orbit_coupling_included": true, "bare_ionisation_energy_eV": 5.4, "bare_electron_affinity_eV": 4.0}, "film": {"formula": "PbTiO3", "space_group": "P4mm", "lattice_lengths_A": [3.895, 3.895, 4.133], "face": "(100)", "cells_in_the_ending": 1, "outer_planes_before_relaxing": "TiO₂, PbO at 1.9 Å", "on_the_relaxed_bare_face": "each element's outermost atom lies at a depth of 0.0 Å for O, 0.1 Å for Ti and 1.8 Å for Pb", "note": "The lattice lengths are the unstrained crystal's, and the bare levels the strained film's.", "hse06_gap_eV": 2.86, "r2scan_rvv10_gap_without_spin_orbit_coupling_eV": 2.0, "spin_orbit_coupling_included": true, "bare_ionisation_energy_eV": 6.19, "bare_electron_affinity_eV": 3.33}, "fit": "3 cells of PbTiO₃(100) on 5 of MoSe₂(0001), with [011] along [1-100], in 47.4 Å² and 135 atoms; the film is strained by +2.7% and −4.3% in the plane and +0.6% along its normal", "values": {"valence_offset_eV": -0.61, "conduction_offset_eV": 0.85, "work_of_separation_J_per_m2": 0.51, "shortest_distance_across_A": 2.95, "interface_dipole_eV": 0.18, "alignment": "straddling (type I), with the lower conduction edge in MoSe₂ and the higher valence edge in MoSe₂"}, "standard_errors": {}, "definitions": {"valence_offset_eV": "The film's valence edge less the substrate's.", "conduction_offset_eV": "The film's conduction edge less the substrate's.", "work_of_separation_J_per_m2": "The energy to part the interface into two relaxed slabs, with the film still strained.", "shortest_distance_across_A": "The shortest distance between an atom of the substrate and one of the film.", "interface_dipole_eV": "How far joining raises the film's levels against the substrate's, from where a common vacuum level puts them."}, "search": ["the learned potential PET-MAD, with D3's dispersion, relaxed 32 placings of 2 pairs of endings, and has a work of separation of 0.64 J/m² for this one", "MoSe₂ ends, before relaxing and in one cell of its face, in Se, Mo at 1.7 Å", "PbTiO₃ ends, before relaxing and in one cell of its face, in TiO₂, PbO at 1.9 Å"], "other_endings": ["in the same DFT with PbTiO₃ ending in PbO, TiO₂ at 1.9 Å, which ranks 0.14 J/m² behind: valence offset +0.21 eV, conduction offset +1.66 eV, dipole −0.02 eV and work of separation 0.38 J/m², with a bare ionisation energy of 5.17 eV for PbTiO₃ and Pb–Se nearest across (its joined cell's furthest atom, of Pb, moved 0.29 Å; less sure, for a slab that may have changed form)"], "bonding": "shortest distance across 2.95 Å (Ti–Se, the film's atom first); contacts within 1.17 times their covalent radii and 0.7 Å of both atoms' shortest: Ti–Se 6.3 per nm² at 2.95–3.16 Å", "structure": {"cell_A": [[0.0, 5.733, 0.0], [-8.275, -2.867, 0.0], [0.0, 0.0, 57.6]], "symbols": "Se Mo Se Se Mo Se Se Mo Se Se Mo Se Se Mo Se Se Mo Se Se Mo Se Se Mo Se Se Mo Se Se Mo Se Se Mo Se Se Mo Se Se Mo Se Se Mo Se Se Mo Se Se Mo Se Se Mo Se Se Mo Se Se Mo Se Se Mo Se Pb O Ti O O Pb O Ti O O Pb O Ti O O Pb O Ti O O Pb O Ti O O Pb O Ti O O Pb O Ti O O Pb O Ti O O Pb O Ti O O Pb O Ti O O Pb O Ti O O Pb O Ti O O Pb O Ti O O Pb O Ti O O Pb O Ti O O", "substrate_atoms": 60, "positions_from_the_learned_potential_A": [[-4.96, 0.96, 7.09], [-6.62, 1.91, 8.74], [-4.96, 0.95, 10.39], [-6.62, 1.91, 13.67], [-4.96, 0.96, 15.33], [-6.62, 1.91, 16.99], [-4.96, 0.96, 20.24], [-6.62, 1.91, 21.9], [-4.96, 0.96, 23.56], [-6.61, 1.91, 26.77], [-4.97, 0.96, 28.44], [-6.62, 1.92, 30.07], [-1.65, 0.96, 7.09], [-3.31, 1.91, 8.74], [-1.65, 0.95, 10.39], [-3.31, 1.91, 13.67], [-1.66, 0.96, 15.33], [-3.31, 1.91, 16.99], [-1.66, 0.96, 20.24], [-3.31, 1.91, 21.9], [-1.66, 0.96, 23.56], [-3.31, 1.93, 26.8], [-1.64, 0.96, 28.44], [-3.3, 1.91, 30.1], [-3.31, 3.82, 7.09], [-4.96, -0.96, 8.74], [-3.31, 3.82, 10.39], [-4.96, -0.96, 13.67], [-3.31, 3.82, 15.33], [-4.96, -0.96, 16.99], [-3.31, 3.82, 20.24], [-4.96, -0.96, 21.9], [-3.31, 3.82, 23.56], [-4.95, -0.95, 26.79], [-3.3, 3.83, 28.46], [-5.0, -0.95, 30.08], [-6.62, -1.91, 7.09], [-8.27, -0.96, 8.74], [-6.62, -1.91, 10.39], [0.0, 1.91, 13.67], [-6.62, -1.91, 15.33], [0.0, 1.91, 16.99], [-6.62, -1.91, 20.24], [0.0, 1.91, 21.9], [-6.62, -1.91, 23.56], [-0.0, 1.91, 26.77], [-6.63, -1.91, 28.42], [-8.27, -0.95, 30.07], [-8.27, 0.96, 7.09], [-1.65, 4.78, 8.74], [-8.27, 0.95, 10.39], [-1.66, 4.78, 13.67], [0.0, 3.82, 15.33], [-1.66, 4.78, 16.99], [0.0, 3.82, 20.24], [-1.66, 4.78, 21.9], [0.0, 3.82, 23.56], [-1.66, 4.78, 26.79], [-8.26, 0.95, 28.42], [-1.61, 4.78, 30.08], [-6.03, 2.42, 50.48], [-6.0, -1.06, 50.51], [-6.04, -0.78, 48.66], [-7.33, -2.48, 48.63], [-4.67, 3.26, 48.65], [-6.12, 2.24, 46.61], [-5.97, -1.06, 46.64], [-6.11, -0.83, 44.69], [-7.3, -2.46, 44.7], [-4.58, 3.31, 44.7], [-6.19, 2.19, 42.74], [-5.93, -1.03, 42.74], [-6.11, -0.83, 40.78], [-7.3, -2.46, 40.78], [-4.58, 3.31, 40.78], [-6.19, 2.19, 38.82], [-5.93, -1.03, 38.82], [-6.05, -0.78, 36.89], [-7.36, -2.46, 36.9], [-4.63, 3.3, 36.87], [-6.03, 2.17, 34.77], [-6.02, -1.04, 34.91], [-6.0, -0.77, 33.07], [-7.4, -2.46, 32.97], [-4.64, 3.28, 32.98], [-3.27, -0.44, 50.48], [-3.24, 1.81, 50.51], [-3.28, 2.09, 48.66], [-4.57, 0.38, 48.63], [-1.92, 0.4, 48.65], [-3.36, -0.62, 46.61], [-3.21, 1.81, 46.64], [-3.35, 2.04, 44.69], [-4.54, 0.4, 44.7], [-1.82, 0.45, 44.7], [-3.43, -0.68, 42.74], [-3.17, 1.83, 42.74], [-3.35, 2.04, 40.78], [-4.54, 0.4, 40.78], [-1.82, 0.45, 40.78], [-3.43, -0.68, 38.82], [-3.17, 1.83, 38.82], [-3.29, 2.1, 36.88], [-4.6, 0.41, 36.89], [-1.86, 0.42, 36.86], [-3.27, -0.67, 34.81], [-3.25, 1.85, 34.92], [-3.26, 2.1, 33.07], [-4.63, 0.43, 33.01], [-1.88, 0.44, 33.01], [-0.52, 2.42, 50.48], [-0.48, 4.67, 50.51], [-0.52, 4.96, 48.66], [-1.81, 3.25, 48.63], [-7.43, 0.4, 48.65], [-0.6, 2.24, 46.61], [-0.45, 4.67, 46.64], [-0.59, 4.91, 44.69], [-1.78, 3.27, 44.7], [-7.34, 0.45, 44.7], [-0.67, 2.19, 42.74], [-0.41, 4.7, 42.74], [-0.59, 4.91, 40.78], [-1.78, 3.27, 40.78], [-7.34, 0.45, 40.78], [-0.67, 2.19, 38.82], [-0.41, 4.7, 38.82], [-0.53, 4.96, 36.89], [-1.84, 3.28, 36.9], [-7.38, 0.42, 36.86], [-0.51, 2.17, 34.77], [-0.49, 4.7, 34.91], [-0.52, 4.96, 33.07], [-1.87, 3.29, 32.97], [-7.38, 0.4, 32.96]], "relaxed_positions_A": [[-4.96, 0.96, 7.09], [-6.62, 1.91, 8.74], [-4.96, 0.95, 10.39], [-6.62, 1.91, 13.67], [-4.96, 0.96, 15.33], [-6.62, 1.91, 16.99], [-4.96, 0.96, 20.24], [-6.62, 1.91, 21.9], [-4.96, 0.96, 23.56], [-6.61, 1.89, 26.79], [-4.97, 0.94, 28.46], [-6.61, 1.9, 30.11], [-1.65, 0.96, 7.09], [-3.31, 1.91, 8.74], [-1.65, 0.95, 10.39], [-3.31, 1.91, 13.67], [-1.66, 0.96, 15.33], [-3.31, 1.91, 16.99], [-1.66, 0.96, 20.24], [-3.31, 1.91, 21.9], [-1.66, 0.96, 23.56], [-3.31, 1.9, 26.82], [-1.64, 0.94, 28.46], [-3.3, 1.88, 30.12], [-3.31, 3.82, 7.09], [-4.96, -0.96, 8.74], [-3.31, 3.82, 10.39], [-4.96, -0.96, 13.67], [-3.31, 3.82, 15.33], [-4.96, -0.96, 16.99], [-3.31, 3.82, 20.24], [-4.96, -0.96, 21.9], [-3.31, 3.82, 23.56], [-4.95, -0.97, 26.81], [-3.31, 3.81, 28.48], [-5.0, -0.97, 30.11], [-6.62, -1.91, 7.09], [-8.27, -0.96, 8.74], [-6.62, -1.91, 10.39], [0.0, 1.91, 13.67], [-6.62, -1.91, 15.33], [0.0, 1.91, 16.99], [-6.62, -1.91, 20.24], [0.0, 1.91, 21.9], [-6.62, -1.91, 23.56], [-0.0, 1.89, 26.78], [-6.63, -1.93, 28.44], [-8.27, -0.97, 30.11], [-8.27, 0.96, 7.09], [-1.65, 4.78, 8.74], [-8.27, 0.95, 10.39], [-1.66, 4.78, 13.67], [0.0, 3.82, 15.33], [-1.66, 4.78, 16.99], [0.0, 3.82, 20.24], [-1.66, 4.78, 21.9], [0.0, 3.82, 23.56], [-1.66, 4.76, 26.81], [-8.26, 0.93, 28.44], [-1.62, 4.76, 30.11], [-6.03, 2.44, 50.47], [-6.0, -1.04, 50.5], [-6.03, -0.75, 48.65], [-7.33, -2.46, 48.62], [-4.67, 3.28, 48.64], [-6.12, 2.27, 46.6], [-5.96, -1.04, 46.63], [-6.11, -0.81, 44.69], [-7.29, -2.44, 44.69], [-4.58, 3.33, 44.69], [-6.19, 2.21, 42.73], [-5.93, -1.01, 42.73], [-6.11, -0.81, 40.77], [-7.29, -2.44, 40.77], [-4.58, 3.33, 40.77], [-6.19, 2.21, 38.81], [-5.93, -1.01, 38.81], [-6.05, -0.75, 36.88], [-7.36, -2.43, 36.87], [-4.62, 3.32, 36.84], [-6.04, 2.17, 34.74], [-6.01, -1.02, 34.89], [-6.0, -0.76, 33.06], [-7.4, -2.46, 32.94], [-4.64, 3.29, 32.95], [-3.27, -0.42, 50.47], [-3.24, 1.83, 50.5], [-3.27, 2.11, 48.65], [-4.57, 0.41, 48.62], [-1.91, 0.42, 48.64], [-3.36, -0.6, 46.6], [-3.21, 1.83, 46.63], [-3.35, 2.06, 44.69], [-4.54, 0.43, 44.69], [-1.82, 0.47, 44.69], [-3.43, -0.66, 42.73], [-3.17, 1.86, 42.73], [-3.35, 2.06, 40.77], [-4.54, 0.43, 40.77], [-1.82, 0.47, 40.77], [-3.43, -0.66, 38.81], [-3.17, 1.86, 38.81], [-3.29, 2.12, 36.88], [-4.6, 0.43, 36.86], [-1.87, 0.44, 36.83], [-3.28, -0.66, 34.83], [-3.25, 1.86, 34.9], [-3.26, 2.11, 33.06], [-4.63, 0.45, 32.98], [-1.88, 0.45, 32.97], [-0.51, 2.44, 50.47], [-0.48, 4.7, 50.5], [-0.52, 4.98, 48.65], [-1.81, 3.27, 48.62], [-7.43, 0.42, 48.64], [-0.6, 2.27, 46.6], [-0.45, 4.69, 46.63], [-0.59, 4.93, 44.69], [-1.78, 3.29, 44.69], [-7.34, 0.47, 44.69], [-0.67, 2.21, 42.73], [-0.41, 4.72, 42.73], [-0.59, 4.93, 40.77], [-1.78, 3.29, 40.77], [-7.34, 0.47, 40.77], [-0.67, 2.21, 38.81], [-0.41, 4.72, 38.81], [-0.52, 4.98, 36.88], [-1.84, 3.3, 36.88], [-7.38, 0.45, 36.84], [-0.51, 2.17, 34.74], [-0.49, 4.72, 34.89], [-0.53, 4.97, 33.07], [-1.87, 3.29, 32.95], [-7.39, 0.41, 32.93]], "largest_force_eV_per_A": 0.076}, "notes_on_the_results": {"warnings": ["In the joined cell, through much of the slab of PbTiO₃, some distances between neighbours have changed by about 0.3 Å beyond any strain, so it may no longer have the structure that is named."]}, "run_times": ["structure search with the learned potential PET-MAD and D3 (135 atoms): 328 s on 16 vCPUs (AMD EPYC).", "r²SCAN+rVV10 potentials and edges of a bulk crystal in our DFT code, 2 runs (5 to 6 atoms): 4 to 5 s each on 16 vCPUs (AMD EPYC).", "HSE06 band edges of a bulk crystal in our DFT code, 2 runs (5 to 6 atoms): 9 to 10 s each on 16 vCPUs (AMD EPYC).", "r²SCAN+rVV10 relaxation of a slab in our DFT code, 5 runs (60 to 135 atoms): 53 to 536 s each on 16 vCPUs (AMD EPYC, Intel Xeon).", "r²SCAN+rVV10 single point of a slab in our DFT code, 5 runs (60 to 135 atoms): 41 to 318 s each on 16 vCPUs (AMD EPYC, Intel Xeon)."]}